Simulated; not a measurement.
{"material": "amorphous As₄₂Ge₁₀Ga₇Te₄₁", "family": "chalcogenide glasses", "design": {"Ge": 10, "As": 42, "Sb": 0, "Si": 0, "Ga": 7, "chalcogens": {"Te": 100}}, "nominal_atomic_percent": {"As": 42, "Ge": 10, "Ga": 7, "Te": 41.0}, "method": "One small cell of this glass, which a learned potential quenched from the melt. r²SCAN-D3 in the DFT code relaxed the atoms without spin, in a cell whose volume the potential had set, and HSE06 was run on the result. A gap lies between a cell's highest filled and lowest empty levels at Γ. The gap without tail states leaves about four orbitals per hundred atoms out of each band. The formation energy is from the elements' crystals, with no correction. The quench is many orders of magnitude faster than any real melt's, and the glass has no hydrogen or pores, so a deposited film may be denser or lighter. This composition may crystallise or unmix when it is really melted. In tests r²SCAN-D3 lowered the potential's resting cells by 20 to 75 meV/atom, so the potential's structures are approximate.", "check_against_measurements": "None of these values has been checked against measurements.", "atoms_in_the_cell": {"As": 33, "Ga": 5, "Ge": 8, "Te": 32}, "shows_crystalline_order": false, "formation_energy_ev_per_atom": 0.061, "r2scan_gap_ev": 0.497, "r2scan_gap_without_tail_states_ev": 1.036, "hse06_gap_ev": 0.79, "hse06_gap_without_tail_states_ev": 1.359, "relaxation": {"converged": true, "steps": 13, "energy_change_ev": -2.378, "largest_force_left_ev_per_angstrom": 0.041}, "structure_from_the_learned_potential": {"cubic_cell_side_angstrom": 13.444, "positions_angstrom": {"As": [[3.749, 5.894, 0.651], [9.988, 11.081, 10.498], [2.091, 4.849, 10.98], [4.305, 4.787, 9.85], [1.502, 1.942, 10.398], [11.766, 5.544, 10.888], [6.731, 12.789, 9.296], [8.542, 5.121, 12.414], [11.768, 11.354, 3.106], [8.829, 2.469, 1.509], [9.09, 7.022, 1.458], [12.359, 8.064, 5.769], [1.466, 12.902, 10.226], [1.229, 6.018, 8.963], [7.929, 10.596, 9.241], [2.299, 8.18, 9.587], [13.014, 13.09, 11.86], [13.276, 2.087, 12.224], [10.867, 12.726, 4.978], [7.685, 4.353, 10.231], [10.948, 11.103, 6.818], [8.831, 11.517, 5.643], [10.535, 3.697, 12.009], [1.898, 6.727, 12.638], [0.623, 5.334, 2.814], [4.224, 7.748, 8.053], [1.835, 1.84, 0.256], [3.307, 5.457, 7.679], [1.04, 12.929, 0.469], [9.781, 7.018, 11.211], [5.187, 6.8, 4.313], [0.537, 13.172, 7.903], [9.666, 2.937, 9.811]], "Ga": [[8.603, 9.142, 4.891], [7.101, 8.508, 1.378], [6.76, 10.017, 11.342], [5.086, 1.595, 2.733], [7.751, 3.863, 4.667]], "Ge": [[10.76, 7.529, 7.611], [1.97, 12.974, 4.312], [1.573, 3.011, 2.504], [5.535, 1.999, 6.812], [6.484, 2.455, 11.235], [5.074, 7.924, 0.085], [6.22, 12.978, 0.004], [12.551, 13.398, 1.965]], "Te": [[0.682, 10.682, 4.005], [7.906, 0.806, 7.444], [8.241, 7.728, 7.076], [2.958, 13.136, 6.727], [0.081, 5.758, 5.686], [6.703, 5.312, 2.734], [11.597, 9.047, 9.636], [10.899, 3.879, 2.422], [7.62, 1.374, 3.672], [4.048, 12.67, 2.701], [0.939, 9.534, 7.801], [10.376, 0.496, 0.609], [3.644, 3.254, 4.084], [4.596, 11.612, 11.63], [3.361, 9.921, 0.048], [5.928, 7.568, 11.111], [7.998, 10.684, 0.155], [5.216, 2.461, 0.131], [2.854, 7.056, 2.816], [6.545, 4.471, 6.868], [10.984, 4.951, 8.378], [10.514, 8.015, 3.522], [4.526, 2.098, 9.439], [3.079, 8.987, 6.036], [10.694, 8.337, 13.252], [6.155, 9.242, 3.733], [10.891, 12.865, 8.782], [10.299, 4.1, 5.106], [13.258, 5.544, 0.274], [0.172, 2.324, 8.198], [13.442, 1.473, 4.013], [8.076, 0.357, 11.403]]}}, "structure_relaxed_by_dft": {"cubic_cell_side_angstrom": 13.444, "positions_angstrom": {"As": [[3.876, 5.869, 0.589], [10.149, 10.994, 10.304], [2.147, 4.684, 10.887], [4.352, 4.694, 9.744], [1.757, 1.858, 10.693], [12.085, 5.45, 11.354], [7.003, 12.885, 9.306], [8.597, 5.322, 12.648], [11.845, 11.304, 3.005], [8.703, 2.282, 1.265], [9.205, 7.168, 1.419], [12.398, 7.625, 5.811], [1.377, 12.773, 10.491], [1.109, 5.834, 8.946], [8.033, 10.674, 9.108], [2.048, 8.113, 9.39], [12.863, 13.274, 12.007], [13.255, 2.3, 12.191], [10.649, 12.669, 4.729], [7.838, 4.483, 10.415], [10.957, 11.17, 6.619], [8.75, 11.475, 5.69], [10.627, 3.831, 12.504], [2.297, 6.728, 12.306], [13.434, 5.301, 3.019], [4.074, 7.577, 7.955], [1.565, 2.151, 0.53], [3.217, 5.256, 7.608], [1.033, 13.169, 0.58], [10.011, 6.975, 11.326], [5.11, 6.918, 4.102], [0.627, 13.165, 8.121], [9.853, 3.103, 10.195]], "Ga": [[8.669, 9.105, 5.015], [7.216, 8.618, 1.377], [6.876, 9.996, 11.175], [4.809, 1.936, 2.349], [7.639, 3.998, 4.538]], "Ge": [[10.728, 7.123, 7.645], [1.968, 12.983, 4.525], [1.242, 3.194, 2.815], [5.674, 1.951, 6.807], [6.507, 2.637, 11.39], [5.329, 7.801, 0.015], [5.917, 12.729, 13.347], [12.559, 0.017, 2.131]], "Te": [[0.713, 10.689, 4.052], [8.131, 1.04, 7.643], [8.271, 7.675, 7.173], [3.024, 12.92, 6.899], [0.156, 5.327, 5.668], [6.733, 5.471, 2.548], [11.726, 8.753, 9.528], [11.097, 3.963, 2.354], [7.239, 1.55, 3.345], [3.762, 12.964, 2.627], [0.663, 9.271, 7.459], [10.174, 0.198, 1.012], [3.55, 3.56, 3.937], [4.544, 11.364, 11.395], [3.586, 9.801, 0.135], [6.169, 7.522, 11.029], [7.913, 10.806, 0.059], [4.523, 2.503, 13.15], [2.996, 7.42, 2.542], [6.479, 4.49, 6.808], [10.937, 4.5, 8.247], [10.551, 8.021, 3.543], [4.738, 2.092, 9.422], [3.029, 8.748, 5.861], [10.693, 8.624, 13.176], [6.286, 9.298, 3.758], [11.058, 12.804, 8.71], [10.19, 3.939, 5.052], [13.441, 6.211, 0.061], [0.446, 2.373, 8.493], [13.396, 1.366, 4.314], [7.898, 0.409, 11.68]]}}, "run_times": ["a learned potential's quench at 0.5 K/ps in LAMMPS, 4 melts to a run, 4 runs (400 atoms): 8,189 to 8,250 s each on 4 vCPUs (AMD EPYC).", "a learned potential's quench of 6 small cells in LAMMPS (81 atoms): 294 s on 4 vCPUs (AMD EPYC).", "r²SCAN-D3 relaxation, 6 runs (78 to 81 atoms): 189 to 409 s each on 16 vCPUs (AMD EPYC, Intel Xeon).", "r²SCAN-D3 single point, 6 runs (78 to 81 atoms): 9 to 19 s each on 16 vCPUs (AMD EPYC).", "HSE06 single point, 6 runs (78 to 81 atoms): 28 to 50 s each on 16 vCPUs (AMD EPYC)."]}